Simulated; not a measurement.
{"formula": "Be2(PO4)(OH)·2H2O", "space_group": "P2_1/c", "property": "orbital make-up of the electronic states", "method": {"name": "r²SCAN+rVV10, with Löwdin's projections of the states", "program": "our DFT code", "known_error": "In our tests on 61 crystals, our DFT code and VASP agreed within 0.05 eV on a centre and 1 point on a share nine times in ten, but another choice of orbitals often changes a share by 10 to 60% of itself, and typically moves a centre by 0.1 eV, or by 0.3 for an early metal's d and 0.7 for a metal's p."}, "notes": ["Our DFT code projects the states on free atoms' orbitals, made orthogonal by Löwdin's method, and our own script averages over energy, so counts and shares are approximate.", "A shell's centre is the mean energy of the middle 80% of its filled states, over all its element's atoms, and its marks are the means around their 10% and 90% points. Its count includes its share of the bonds, so a formally empty shell has one too.", "What a shell has below the lowest energy that is counted, as in the 2s bands of N, O and F, is left out, so its count can be short.", "Energies are from the valence-band top, and states are counted down to −12 eV. A shell may have gaps between its marks, so its centre is a mean and needn't be a level. Weight in a distant band can pull a mark far out, and the centre too.", "The shares of the highest filled and the lowest empty state are means over any states that are degenerate with them. Those within 0.3 eV can differ, since a flatter band nearby can outweigh that state.", "The remaining notes are on the crystal's structure and ground state.", "The gap in r²SCAN+rVV10 is typically 20 to 30% too narrow, by our tests."], "caution": "Some of these results are doubtful; see the notes after them.", "values": {"filled_shells": {"H 1s": {"electrons_per_atom": 0.4, "centre_eV": -6.38, "lower_mark_eV": -7.6, "upper_mark_eV": -4.1}, "P 3p": {"electrons_per_atom": 1.1, "centre_eV": -4.9, "lower_mark_eV": -6.4, "upper_mark_eV": -2.4}, "O 2p": {"electrons_per_atom": 5.0, "centre_eV": -2.92, "lower_mark_eV": -6.7, "upper_mark_eV": -0.4}}, "shares_within_0.3_eV_of_the_valence_band_top_percent": {"O 2p": 98, "the rest": 2}, "shares_within_0.3_eV_of_the_conduction_band_bottom_percent": {"H 1s": 29, "O 2p": 3, "the rest": 68}, "shares_of_the_highest_filled_state_percent": {"O 2p": 98, "the rest": 2}, "shares_of_the_lowest_empty_state_percent": {"H 1s": 32, "O 2p": 1, "the rest": 66}}, "structure": {"cell": {"a": 6.283, "b": 10.988, "c": 8.737, "beta": 117.84}, "sites": [["Be", "4e", 0.0736, 0.1994, 0.0542], ["Be", "4e", 0.3153, 0.0752, 0.6267], ["H", "4e", 0.2008, 0.0202, 0.9812], ["H", "4e", 0.2378, 0.1899, 0.7966], ["H", "4e", 0.3071, 0.5347, 0.8612], ["H", "4e", 0.2997, 0.659, 0.7624], ["H", "4e", 0.4255, 0.0885, 0.125], ["P", "4e", 0.083, 0.6176, 0.2072], ["O", "4e", 0.0886, 0.7462, 0.1398], ["O", "4e", 0.0944, 0.6233, 0.3867], ["O", "4e", 0.152, 0.0548, 0.4202], ["O", "4e", 0.2316, 0.1964, 0.6845], ["O", "4e", 0.2612, 0.102, 0.0279], ["O", "4e", 0.3041, 0.5451, 0.2289], ["O", "4e", 0.4052, 0.5919, 0.8328]], "relaxed_in": "r²SCAN+rVV10", "starting_structure": "a guess, made by putting other elements into another crystal's structure, and relaxing or resizing it with learned potentials"}, "ground_state": {"method": "r²SCAN+rVV10", "program": "our DFT code", "energy_above_hull_meV_per_atom": 0, "magnetic_order": "none"}, "notes_on_the_results": {"notes": ["The rest of the states lies in shells that aren't named, such as most elements' outer s, or in no orbital, as between the atoms. At the conduction-band bottom it is so large that the named shells are a poor description.", "The remaining notes are on the crystal's structure and ground state.", "Learned potentials relaxed some other structures of this formula and put them higher, and DFT didn't calculate them, so one may still be lower."]}, "run_times": {"this_property": ["Our DFT code, r²SCAN+rVV10 single point with density of states (60 atoms, 48 k-points, 315-point k-mesh for the density of states): 2.3 min on 16 vCPUs (Intel Xeon)."]}}